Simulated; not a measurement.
{"series": "Single impacts of Ar at 50 eV on a rearranged form of amorphous Si₃N₄ with F and NH, at 55° from the normal", "what_changes": "the aim, and with it the azimuth", "about": "These values are gathered from the members' own records, and the series may have further members that aren't given here. A pair of members is compared in the methods that have both. The methods disagree on it if two put it in opposite orders, each by more than any stated margin, and it's otherwise too close to tell if one is within that margin. Signs are counted likewise. A percentage is null where the mean size is within the margin. Agreement between methods doesn't show that they're right.", "quantities": [{"quantity": "the share of its energy that the projectile takes away, in %", "methods_and_checks": ["Each value is from one trajectory of a neutral atom into a slab at rest, by Born–Oppenheimer dynamics in VASP in the functional that is named. It hasn't been checked against measurements. The periodic cells are small, which can change what leaves and the damage. Such cells were tested against much larger ones with Ar, on a learned potential. Where either cell lost an atom off its top, both lost as many in about 70%. The counts of broken bonds differed by 28% of their mean. Bonds are judged by distance."], "members": [{"member": "point 1 of an evenly scattered sequence", "note": "In r²SCAN: The Ar is reflected, and keeps 10.73 eV (21.5% of its energy). Nothing else leaves within 230 fs. Once relaxed, atoms of the slab that have moved by over 1 Å: 1 F (it began 0.4 Å beneath the host's top). The furthest move is 5.07 Å. Bonds between its remaining atoms that are broken: 1 Si–F. New ones: 1 Si–F (1.68 Å). Its own record lists a doubt.", "r²SCAN": 21.5}, {"member": "point 2 of an evenly scattered sequence", "note": "In r²SCAN: The Ar is reflected, and keeps 8.94 eV (17.9% of its energy). Knocked off the top: NH. Once relaxed, the slab's remaining atoms are within 0.2 Å of their places, and no bond between them is broken or new.", "r²SCAN": 17.9}]}, {"quantity": "the projectile's greatest depth beneath the host's highest atom, in Å", "methods_and_checks": ["Each value is from one trajectory of a neutral atom into a slab at rest, by Born–Oppenheimer dynamics in VASP in the functional that is named. It hasn't been checked against measurements."], "members": [{"member": "point 1 of an evenly scattered sequence", "note": "Its own record lists a doubt.", "r²SCAN": -0.34}, {"member": "point 2 of an evenly scattered sequence", "r²SCAN": 1.03}]}, {"quantity": "the greatest kinetic energy of any of the slab's atoms, in eV", "methods_and_checks": ["Each value is from one trajectory of a neutral atom into a slab at rest, by Born–Oppenheimer dynamics in VASP in the functional that is named. It hasn't been checked against measurements."], "members": [{"member": "point 1 of an evenly scattered sequence", "note": "Its own record lists a doubt.", "r²SCAN": 26.74}, {"member": "point 2 of an evenly scattered sequence", "r²SCAN": 11.81}]}, {"quantity": "the potential energy at the step with the greatest force on the projectile, in eV", "methods_and_checks": ["Single points in VASP on structures from one r²SCAN trajectory for each member, counted from the slab at rest and the projectile far away. All the methods share those structures, and what an impact leaves is partly chance, so their agreement doesn't make a jump between members a trend. No such energy has been checked against a measurement."], "members": [{"member": "point 1 of an evenly scattered sequence", "note": "Its own record lists a doubt.", "r²SCAN": 14.96, "r²SCAN+rVV10": 14.81, "PBEsol": 14.19, "RPBE": 15.27}, {"member": "point 2 of an evenly scattered sequence", "r²SCAN": 14.06, "r²SCAN+rVV10": 13.89, "PBEsol": 13.2, "RPBE": 14.44}], "agreement": {"margin": 0.2, "all methods": {"on_each_member's_sign": {"agree": 2, "disagree": 0}, "on_each_pair's_order": {"agree": 1, "disagree": 0}}, "r²SCAN+rVV10 against r²SCAN": {"on_each_member's_sign": {"agree": 2, "disagree": 0}, "on_each_pair's_order": {"agree": 1, "disagree": 0}, "mean_difference": -0.16, "mean_absolute_difference_as_percent_of_the_mean_size": 1.1, "mean_absolute_difference_in_changes_between_members_as_percent_of_their_mean_size": 2.2}, "PBEsol against r²SCAN": {"on_each_member's_sign": {"agree": 2, "disagree": 0}, "on_each_pair's_order": {"agree": 1, "disagree": 0}, "mean_difference": -0.815, "mean_absolute_difference_as_percent_of_the_mean_size": 5.6, "mean_absolute_difference_in_changes_between_members_as_percent_of_their_mean_size": 10.0}, "RPBE against r²SCAN": {"on_each_member's_sign": {"agree": 2, "disagree": 0}, "on_each_pair's_order": {"agree": 1, "disagree": 0}, "mean_difference": 0.345, "mean_absolute_difference_as_percent_of_the_mean_size": 2.4, "mean_absolute_difference_in_changes_between_members_as_percent_of_their_mean_size": 7.8}}}, {"quantity": "the lasting energy of the relaxed slab and of all that left it, in eV", "methods_and_checks": ["Single points in VASP on structures from one r²SCAN trajectory for each member, counted from the slab at rest and the projectile far away. All the methods share those structures, and what an impact leaves is partly chance, so their agreement doesn't make a jump between members a trend. No such energy has been checked against a measurement. The periodic cells are small, which can change what leaves and the damage. Such cells were tested against much larger ones with Ar, on a learned potential. Where either cell lost an atom off its top, both lost as many in about 70%. The counts of broken bonds differed by 28% of their mean. Bonds are judged by distance."], "members": [{"member": "point 1 of an evenly scattered sequence", "note": "Its own record lists a doubt.", "r²SCAN": 3.94, "r²SCAN+rVV10": 3.87, "PBEsol": 3.63, "RPBE": 3.99}, {"member": "point 2 of an evenly scattered sequence", "r²SCAN": 6.52, "r²SCAN+rVV10": 6.61, "PBEsol": 6.86, "RPBE": 5.95}], "agreement": {"margin": 0.3, "all methods": {"on_each_member's_sign": {"agree": 2, "disagree": 0}, "on_each_pair's_order": {"agree": 1, "disagree": 0}}, "r²SCAN+rVV10 against r²SCAN": {"on_each_member's_sign": {"agree": 2, "disagree": 0}, "on_each_pair's_order": {"agree": 1, "disagree": 0}, "mean_difference": 0.01, "mean_absolute_difference_as_percent_of_the_mean_size": 1.5, "mean_absolute_difference_in_changes_between_members_as_percent_of_their_mean_size": 6.2}, "PBEsol against r²SCAN": {"on_each_member's_sign": {"agree": 2, "disagree": 0}, "on_each_pair's_order": {"agree": 1, "disagree": 0}, "mean_difference": 0.015, "mean_absolute_difference_as_percent_of_the_mean_size": 6.2, "mean_absolute_difference_in_changes_between_members_as_percent_of_their_mean_size": 25.2}, "RPBE against r²SCAN": {"on_each_member's_sign": {"agree": 2, "disagree": 0}, "on_each_pair's_order": {"agree": 1, "disagree": 0}, "mean_difference": -0.26, "mean_absolute_difference_as_percent_of_the_mean_size": 5.9, "mean_absolute_difference_in_changes_between_members_as_percent_of_their_mean_size": 24.0}}}]}